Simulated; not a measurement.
{"material": "P6/mmm TaB₂(10-12) on P4/nmm CaHI(001)", "family": "metals on semiconductors and insulators", "design": {"substrate": "CaHI", "film": "TaB2", "fit": 1}, "method": "One abrupt interface between two stoichiometric slabs in vacuum, at 0 K, with the film strained to the substrate. Indices are on the axes of each space group's standard setting. Each crystal was relaxed beforehand in r²SCAN+rVV10 in VASP. The learned potential PET-MAD ranked its faces and endings, and with D3 chose the arrangement, and but for magnetic metals and some other magnets set the film's thinning and inner displacements and each slab's far face, which DFT holds as they are. r²SCAN+rVV10 in our DFT code (PAW, 480 eV, dipole correction) relaxed up to 6 Å on each side of the interface, and the same atoms of each slab alone, for up to three pairs of endings. The values are those of the pair with the highest work of separation less the cost of its two cuts, which is the potential's less what the bare slabs gain in DFT. Band edges are those of the unstrained bulk crystals in HSE06, plus any spin–orbit shift from r²SCAN in VASP, lined up by the atoms' potentials in each slab's middle, and followed to the interface along any field there.", "check_against_measurements": {"summary": "The barriers were compared with published measurements on 249 pairs, whatever face was measured and with a pair's two barriers related by its measured gap, and were 0.45 eV off for electrons and 0.53 for holes (root mean square), with the largest misses on wide gaps. Their differences between two substrates under one metal beat predicting none, though for electrons only narrowly without the gaps of over 5 eV, but those between two metals on one substrate didn't: they were 0.44 eV off against 0.38, though 70% of those measured at 0.2 eV or more had the right sign. The works were compared with those of 62 pairs, mostly from liquid drops on ceramics or glass and then raised by 28% (the median by which the solid metals' calculated surface energies exceed their liquids' measured surface tensions), and were 0.76 J/m² too high on average, most of all on nitrides, SiC and diamond, and their differences were worse than predicting none (1.04 against 0.54 J/m²). The dipole is unchecked. Where two metals' barriers were calculated to differ by 0.65 eV or more, the measured difference was typically a third of that, so a ranking of metals is the calculation's, and may not hold in real contacts. The 25 electron barriers that were calculated at 0.6 eV or less, with 1.5 eV or more for holes, were 0.5 eV too low on average. About a fifth of the library was added after this comparison: most of its magnets, ordered alloys and semimetals, every crystal of over 24 atoms, and those with Pr, Nd or a noble gas. Eleven electron barriers with those metals, seven of them Cr's, were then 0.77 eV off, or 0.43 without Cr on BN, which was 2.2 eV too low. Three more were stopped unfinished.", "properties": {"electron barrier": {"bar": "missed, with an error in a change of substrate of 0.63 eV, against a bar of 0.40 and 1.31 for predicting no change", "least_change_taken_as_resolved": "0.65 eV"}, "hole barrier": {"bar": "missed, with an error in a change of substrate of 0.80 eV, against a bar of 0.40 and 1.71 for predicting no change", "least_change_taken_as_resolved": "0.8 eV"}}, "failed": {"a barrier's change between two metals on one substrate": "an error of 0.44 eV, against a bar of 0.40 and 0.38 for predicting no change", "work of separation": "an error in a change of 1.04 J/m², against a bar of 0.45 and 0.54 for predicting no change"}}, "known_limit": "Against measurements of liquid metals on crystals with a gap, this method's works of separation did worse than predicting no change. They are those of ideal, clean faces, and can be many times the measured ones, above all on diamond, SiC and nitrides.", "warnings": ["Nothing tests how far the two crystals would react in time, or whether this interface could be grown. Other faces, endings or oxygen contents can give very different values."], "substrate": {"formula": "CaHI", "space_group": "P4/nmm", "lattice_lengths_A": [4.012, 4.012, 8.758], "face": "(001)", "cells_in_the_ending": 1, "outer_planes_before_relaxing": "I, Ca at 1.6 Å, H₂ at 2.8 Å", "on_the_relaxed_bare_face": "each element's outermost atom lies at a depth of 0.0 Å for I, 1.6 Å for Ca and 2.8 Å for H", "hse06_gap_eV": 3.91, "r2scan_rvv10_gap_without_spin_orbit_coupling_eV": 3.6, "spin_orbit_coupling_included": true, "bare_ionisation_energy_eV": 6.62, "bare_electron_affinity_eV": 2.7}, "film": {"formula": "TaB2", "space_group": "P6/mmm", "lattice_lengths_A": [3.082, 3.082, 3.31], "face": "(10-12)", "cells_in_the_ending": 1, "outer_planes_before_relaxing": "Ta, B at 0.5 Å, B at 0.9 Å, Ta at 1.4 Å", "on_the_relaxed_bare_face": "each element's outermost atom lies at a depth of 0.0 Å for Ta and 0.3 Å for B", "note": "The lattice lengths are the unstrained crystal's, and the bare levels the strained film's.", "bare_work_function_eV": 4.04}, "fit": "4 cells of TaB₂(10-12) on 5 of CaHI(001), with [14-5-3] along [120], in 80.5 Å² and 186 atoms; the film is strained by +2.9% and +1.0% in the plane and −0.7% along its normal", "values": {"electron_barrier_eV": 0.74, "hole_barrier_eV": 3.18, "work_of_separation_J_per_m2": 0.58, "shortest_distance_across_A": 2.91, "interface_dipole_eV": 0.61}, "standard_errors": {}, "definitions": {"electron_barrier_eV": "The substrate's conduction edge less the Fermi level.", "hole_barrier_eV": "The Fermi level less the substrate's valence edge.", "work_of_separation_J_per_m2": "The energy to part the interface into two relaxed slabs, with the film still strained.", "shortest_distance_across_A": "The shortest distance between an atom of the substrate and one of the film.", "interface_dipole_eV": "How far joining raises the film's levels against the substrate's, from where a common vacuum level puts them."}, "search": ["the learned potential PET-MAD, with D3's dispersion, relaxed 32 placings of 2 pairs of endings, and has a work of separation of 0.56 J/m² for this one", "CaHI ends, before relaxing and in one cell of its face, in I, Ca at 1.6 Å, H₂ at 2.8 Å", "TaB₂ ends, before relaxing and in one cell of its face, in Ta, B at 0.5 Å, B at 0.9 Å, Ta at 1.4 Å"], "other_endings": ["in the same DFT with TaB₂ ending in B, B at 0.5 Å, Ta at 0.9 Å, B at 1.4 Å, which ranks 0.29 J/m² behind: electron barrier 1.81 eV, hole barrier 2.10 eV, dipole +0.49 eV and work of separation 0.28 J/m², with a bare work function of 5.01 eV for TaB₂ and B–I nearest across (its joined cell's furthest atom, of B, moved 0.28 Å)"], "bonding": "shortest distance across 2.91 Å (Ta–I, the film's atom first); contacts within 1.17 times their covalent radii and 0.7 Å of both atoms' shortest: Ta–I 3.7 per nm² at 2.91–3.07 Å", "structure": {"cell_A": [[4.012, 8.023, 0.0], [-8.023, 4.012, 0.0], [0.0, 0.0, 50.4]], "symbols": "I Ca H H Ca I I Ca H H Ca I I Ca H H Ca I I Ca H H Ca I I Ca H H Ca I I Ca H H Ca I I Ca H H Ca I I Ca H H Ca I I Ca H H Ca I I Ca H H Ca I I Ca H H Ca I I Ca H H Ca I I Ca H H Ca I I Ca H H Ca I I Ca H H Ca I B B Ta B B Ta B B Ta B B Ta B B Ta B B Ta B B Ta B B Ta B B Ta B B Ta B B Ta B B Ta B B Ta B B Ta B B Ta B B Ta B B Ta B B Ta B B Ta B B Ta B B Ta B B Ta B B Ta B B Ta B B Ta B B Ta B B Ta B B Ta B B Ta B B Ta B B Ta B B Ta", "substrate_atoms": 90, "positions_from_the_learned_potential_A": [[-2.0, 4.01, 7.05], [-4.01, 6.02, 8.64], [-4.01, 4.01, 9.85], [-2.01, 6.02, 9.85], [-2.01, 4.01, 11.06], [-4.01, 6.02, 12.64], [-2.01, 4.01, 15.82], [-4.01, 6.02, 17.39], [-4.01, 4.01, 18.61], [-2.01, 6.02, 18.61], [-2.01, 4.01, 19.82], [-4.01, 6.02, 21.39], [-2.01, 4.01, 24.58], [-4.01, 6.02, 26.08], [-4.02, 4.06, 27.37], [-2.04, 6.01, 27.35], [-2.01, 4.0, 28.5], [-3.94, 6.15, 30.29], [-2.0, 8.02, 7.05], [-4.01, 10.03, 8.64], [-4.01, 8.02, 9.85], [-2.01, 10.03, 9.85], [-2.01, 8.02, 11.06], [-4.01, 10.03, 12.64], [-2.01, 8.02, 15.82], [-4.01, 10.03, 17.39], [-4.01, 8.02, 18.61], [-2.01, 10.03, 18.61], [-2.01, 8.02, 19.82], [-4.01, 10.03, 21.39], [-2.01, 8.02, 24.58], [-4.01, 10.03, 26.07], [-4.01, 8.02, 27.38], [-2.03, 10.04, 27.35], [-1.98, 8.02, 28.49], [-3.98, 10.01, 30.17], [-6.01, 4.01, 7.05], [0.0, 2.0, 8.64], [-8.02, 4.01, 9.85], [-6.02, 6.02, 9.85], [-6.02, 4.01, 11.06], [-0.0, 2.01, 12.64], [-6.02, 4.01, 15.82], [-0.0, 2.01, 17.39], [0.0, 0.0, 18.61], [-6.02, 6.02, 18.61], [-6.02, 4.01, 19.82], [-0.0, 2.01, 21.39], [-6.02, 4.01, 24.58], [0.0, 2.0, 26.08], [-4.01, 12.02, 27.38], [-6.01, 6.02, 27.42], [-6.01, 4.0, 28.53], [-0.07, 1.87, 30.25], [-6.01, 8.02, 7.05], [0.0, 6.02, 8.64], [0.0, 4.01, 9.85], [2.0, 6.02, 9.85], [2.01, 4.01, 11.06], [-0.0, 6.02, 12.64], [2.01, 4.01, 15.82], [-0.0, 6.02, 17.39], [-0.0, 4.01, 18.61], [2.01, 6.02, 18.61], [2.01, 4.01, 19.82], [-0.0, 6.02, 21.39], [2.01, 4.01, 24.58], [-0.0, 6.01, 26.11], [0.0, 3.96, 27.36], [2.03, 6.01, 27.35], [2.01, 4.02, 28.52], [0.02, 5.98, 30.03], [2.01, 8.02, 7.05], [0.0, 10.03, 8.64], [0.0, 8.02, 9.85], [-2.01, 2.01, 9.85], [2.01, 8.02, 11.06], [-4.01, 2.01, 12.64], [2.01, 8.02, 15.82], [-4.01, 2.01, 17.39], [-0.0, 8.02, 18.61], [-2.01, 2.01, 18.61], [2.01, 8.02, 19.82], [-4.01, 2.01, 21.39], [2.01, 8.02, 24.58], [-4.02, 2.01, 26.1], [-0.0, 8.03, 27.31], [-2.0, 2.01, 27.34], [1.97, 8.03, 28.48], [-4.03, 2.03, 30.09], [1.21, 8.29, 43.35], [-2.55, 2.02, 43.1], [-0.69, 9.33, 42.55], [-3.04, 8.54, 42.33], [-2.83, 10.29, 41.88], [1.95, 8.53, 41.19], [-0.38, 7.76, 40.78], [-0.11, 9.52, 40.32], [-2.39, 8.76, 39.89], [-2.65, 1.99, 39.39], [-2.41, 3.74, 38.94], [0.32, 7.99, 38.49], [-1.97, 7.23, 38.02], [-1.75, 8.97, 37.55], [-2.02, 2.19, 37.08], [-0.3, 9.46, 36.61], [-4.07, 3.18, 36.17], [-1.34, 7.44, 35.7], [2.42, 8.69, 35.25], [-3.36, 8.44, 34.78], [0.38, 9.68, 34.35], [-1.82, 8.95, 33.58], [-1.66, 10.67, 33.44], [-3.88, 9.97, 33.11], [2.21, 5.28, 43.35], [2.47, 7.04, 43.1], [0.31, 6.32, 42.55], [-2.04, 5.54, 42.33], [-1.83, 7.28, 41.88], [-5.07, 9.54, 41.19], [0.63, 4.75, 40.78], [0.89, 6.51, 40.32], [-1.39, 5.75, 39.89], [2.37, 7.0, 39.39], [-1.41, 0.73, 38.94], [1.32, 4.98, 38.49], [-0.97, 4.22, 38.03], [-0.75, 5.97, 37.56], [2.99, 7.21, 37.08], [0.71, 6.45, 36.62], [0.94, 8.2, 36.17], [-0.32, 4.43, 35.74], [-4.61, 9.7, 35.25], [-2.35, 5.43, 34.81], [1.38, 6.68, 34.35], [-0.82, 5.94, 33.61], [-0.67, 7.66, 33.44], [-2.89, 6.89, 33.1], [-4.81, 6.28, 43.35], [-4.55, 8.04, 43.1], [1.31, 3.31, 42.55], [-1.04, 2.53, 42.33], [-0.82, 4.27, 41.88], [-4.07, 6.53, 41.19], [-6.39, 5.76, 40.78], [-6.13, 7.52, 40.32], [-0.38, 2.74, 39.89], [-4.65, 8.01, 39.39], [-4.42, 9.76, 38.94], [-5.7, 5.99, 38.49], [0.04, 1.21, 38.03], [0.26, 2.96, 37.56], [-4.03, 8.22, 37.08], [1.72, 3.44, 36.63], [1.95, 5.2, 36.17], [0.68, 1.43, 35.73], [-3.6, 6.69, 35.24], [-1.34, 2.42, 34.81], [-5.64, 7.68, 34.36], [0.19, 2.93, 33.66], [0.33, 4.65, 33.47], [-1.88, 3.91, 33.16], [-3.8, 3.27, 43.35], [-3.55, 5.03, 43.1], [-5.71, 4.31, 42.55], [-4.05, 11.55, 42.33], [0.18, 1.26, 41.88], [-3.07, 3.52, 41.19], [-5.39, 2.75, 40.78], [-5.13, 4.51, 40.32], [-7.4, 3.75, 39.89], [-3.65, 5.0, 39.39], [-3.42, 6.75, 38.94], [-4.7, 2.98, 38.49], [-2.97, 10.24, 38.02], [-6.76, 3.96, 37.56], [-3.03, 5.2, 37.08], [-5.31, 4.44, 36.62], [-5.07, 6.2, 36.17], [-2.34, 10.44, 35.71], [-2.6, 3.67, 35.26], [3.66, 7.45, 34.81], [-4.64, 4.66, 34.36], [-6.76, 3.97, 33.4], [-6.65, 5.67, 33.48], [-0.84, 0.93, 33.11]], "relaxed_positions_A": [[-2.0, 4.01, 7.05], [-4.01, 6.02, 8.64], [-4.01, 4.01, 9.85], [-2.01, 6.02, 9.85], [-2.01, 4.01, 11.06], [-4.01, 6.02, 12.64], [-2.01, 4.01, 15.82], [-4.01, 6.02, 17.39], [-4.01, 4.01, 18.61], [-2.01, 6.02, 18.61], [-2.01, 4.01, 19.82], [-4.01, 6.02, 21.39], [-2.01, 4.01, 24.58], [-4.01, 6.03, 26.12], [-4.02, 4.06, 27.37], [-2.02, 6.01, 27.34], [-2.01, 4.01, 28.54], [-3.91, 6.12, 30.28], [-2.0, 8.02, 7.05], [-4.01, 10.03, 8.64], [-4.01, 8.02, 9.85], [-2.01, 10.03, 9.85], [-2.01, 8.02, 11.06], [-4.01, 10.03, 12.64], [-2.01, 8.02, 15.82], [-4.01, 10.03, 17.39], [-4.01, 8.02, 18.61], [-2.01, 10.03, 18.61], [-2.01, 8.02, 19.82], [-4.01, 10.03, 21.39], [-2.01, 8.02, 24.58], [-4.01, 10.03, 26.11], [-4.01, 8.03, 27.36], [-2.03, 10.04, 27.35], [-1.98, 8.02, 28.56], [-3.99, 10.01, 30.13], [-6.01, 4.01, 7.05], [0.0, 2.0, 8.64], [-8.02, 4.01, 9.85], [-6.02, 6.02, 9.85], [-6.02, 4.01, 11.06], [0.0, 2.01, 12.64], [-6.02, 4.01, 15.82], [0.0, 2.01, 17.39], [0.0, 0.0, 18.61], [-6.02, 6.02, 18.61], [-6.02, 4.01, 19.82], [0.0, 2.01, 21.39], [-6.02, 4.01, 24.58], [0.0, 1.99, 26.13], [-4.0, 12.02, 27.37], [-6.01, 6.01, 27.42], [-6.0, 3.99, 28.59], [-0.08, 1.89, 30.22], [-6.01, 8.02, 7.05], [0.0, 6.02, 8.64], [0.0, 4.01, 9.85], [2.0, 6.02, 9.85], [2.01, 4.01, 11.06], [0.0, 6.02, 12.64], [2.01, 4.01, 15.82], [0.0, 6.02, 17.39], [0.0, 4.01, 18.61], [2.01, 6.02, 18.61], [2.01, 4.01, 19.82], [0.0, 6.02, 21.39], [2.01, 4.01, 24.58], [0.01, 6.0, 26.18], [0.02, 3.95, 27.37], [2.05, 6.0, 27.36], [2.03, 4.01, 28.59], [0.03, 5.98, 30.02], [2.01, 8.02, 7.05], [0.0, 10.03, 8.64], [0.0, 8.02, 9.85], [-2.01, 2.01, 9.85], [2.01, 8.02, 11.06], [-4.01, 2.01, 12.64], [2.01, 8.02, 15.82], [-4.01, 2.01, 17.39], [0.0, 8.02, 18.61], [-2.01, 2.01, 18.61], [2.01, 8.02, 19.82], [-4.01, 2.01, 21.39], [2.01, 8.02, 24.58], [-4.01, 2.01, 26.17], [0.01, 8.02, 27.33], [-1.99, 2.0, 27.34], [1.99, 8.02, 28.55], [-4.01, 2.04, 30.08], [1.16, 8.3, 43.32], [-2.59, 2.03, 43.06], [-0.74, 9.34, 42.51], [-3.09, 8.56, 42.29], [-2.88, 10.3, 41.84], [1.9, 8.55, 41.15], [-0.42, 7.77, 40.74], [-0.16, 9.53, 40.28], [-2.44, 8.77, 39.85], [-2.69, 2.0, 39.35], [-2.46, 3.75, 38.9], [0.27, 8.01, 38.45], [-2.02, 7.24, 37.98], [-1.8, 8.99, 37.51], [-2.08, 2.21, 37.05], [-0.34, 9.48, 36.57], [-4.12, 3.2, 36.12], [-1.38, 7.46, 35.7], [2.38, 8.71, 35.2], [-3.4, 8.45, 34.72], [0.34, 9.7, 34.32], [-1.78, 8.99, 33.39], [-1.66, 10.7, 33.39], [-3.86, 9.99, 33.04], [2.17, 5.29, 43.32], [2.42, 7.05, 43.06], [0.26, 6.33, 42.51], [-2.09, 5.55, 42.29], [-1.87, 7.29, 41.84], [-5.12, 9.55, 41.15], [0.58, 4.77, 40.74], [0.84, 6.52, 40.28], [-1.43, 5.77, 39.85], [2.32, 7.02, 39.35], [-1.46, 0.74, 38.9], [1.27, 5.0, 38.45], [-1.01, 4.24, 37.98], [-0.79, 5.98, 37.51], [2.94, 7.22, 37.05], [0.67, 6.47, 36.57], [0.89, 8.21, 36.12], [-0.37, 4.45, 35.71], [-4.64, 9.72, 35.19], [-2.4, 5.44, 34.75], [1.34, 6.7, 34.32], [-0.77, 5.99, 33.41], [-0.67, 7.69, 33.38], [-2.87, 6.93, 33.05], [-4.85, 6.3, 43.32], [-4.6, 8.05, 43.06], [1.27, 3.32, 42.51], [-1.08, 2.54, 42.29], [-0.87, 4.28, 41.84], [-4.12, 6.54, 41.15], [-6.44, 5.77, 40.74], [-6.18, 7.53, 40.28], [-0.43, 2.76, 39.85], [-4.7, 8.02, 39.35], [-4.47, 9.77, 38.9], [-5.75, 6.0, 38.45], [-0.01, 1.22, 37.98], [0.21, 2.97, 37.52], [-4.08, 8.23, 37.05], [1.68, 3.46, 36.57], [1.9, 5.21, 36.12], [0.63, 1.44, 35.7], [-3.63, 6.7, 35.2], [-1.39, 2.44, 34.76], [-5.67, 7.7, 34.33], [0.24, 2.99, 33.51], [0.35, 4.69, 33.41], [-1.84, 3.95, 33.11], [-3.85, 3.29, 43.32], [-3.6, 5.04, 43.06], [-5.75, 4.32, 42.51], [-4.09, 11.57, 42.29], [0.13, 1.27, 41.84], [-3.11, 3.53, 41.15], [-5.44, 2.76, 40.74], [-5.18, 4.52, 40.28], [-7.45, 3.76, 39.85], [-3.7, 5.01, 39.35], [-3.46, 6.76, 38.9], [-4.74, 2.99, 38.45], [-3.02, 10.25, 37.98], [-6.81, 3.97, 37.52], [-3.08, 5.22, 37.05], [-5.35, 4.46, 36.57], [-5.12, 6.21, 36.12], [-2.38, 10.47, 35.69], [-2.64, 3.69, 35.22], [3.62, 7.46, 34.74], [-4.67, 4.68, 34.34], [-6.77, 3.99, 33.4], [-6.66, 5.7, 33.42], [-0.83, 0.99, 33.06]], "largest_force_eV_per_A": 0.041}, "run_times": ["structure search with the learned potential PET-MAD and D3 (186 atoms): 261 s on 16 vCPUs (AMD EPYC).", "r²SCAN+rVV10 potentials and edges of a bulk crystal in our DFT code (6 atoms): 4 s on 16 vCPUs (AMD EPYC).", "HSE06 band edges of a bulk crystal in our DFT code (6 atoms): 10 s on 16 vCPUs (AMD EPYC).", "r²SCAN+rVV10 relaxation of a slab in our DFT code, 5 runs (90 to 186 atoms): 69 to 817 s each on 16 vCPUs (AMD EPYC, Intel Xeon).", "r²SCAN+rVV10 single point of a slab in our DFT code, 5 runs (90 to 186 atoms): 63 to 900 s each on 16 vCPUs (Intel Xeon)."]}